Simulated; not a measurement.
{"series": "Local modes of v_Hf–H_i(-3) across hosts", "what_changes": "the host", "about": "These values are gathered from the members' own records, and the series may have further members that aren't given here. A pair of members is compared in the methods that have both. The methods disagree on it if two put it in opposite orders, each by more than any stated margin, and it's otherwise too close to tell if one is within that margin. Signs are counted likewise. A percentage is null where the mean size is within the margin. Agreement between methods doesn't show that they're right.", "quantities": [{"quantity": "the harmonic wavenumber of the highest local vibrational mode of the defect's light atoms and their neighbours, in cm⁻¹", "methods_and_checks": ["Plane-wave PAW DFT in VASP, by finite displacements, in cells of 64 to 224 sites. Each method relaxes the defect itself, on one fixed lattice. A mode counts as local only outside the host's phonon bands, so a defect with none may still vibrate faster than one whose mode lies in a gap between them. Another method's value is for the mode that is highest in r²SCAN, though it may not be that method's own highest. It's r²SCAN's value times their ratio, which may be from a smaller cell or fewer k-points. A small v is a vacancy. For modes of H, r²SCAN passed a check against 43 measured lines, mostly stretches, in Si, Ge, III–V and II–VI compounds and oxides. Taking the anharmonic fundamental where one is given, it was 3.3% off on average and 12% at worst, and its changes between defects in one host were 15% off, with the right sign in all 61 that were over 3%. Ten of those stretches have only a harmonic value, which was 5% too high on average. With the same anharmonic shifts, HSE06 was about 4% off (mostly too high), PBEsol 6% (mostly too low) and RPBE 3%."], "members": [{"member": "Hf₀.₅Zr₀.₅O₂ in hafnia's polar orthorhombic form, with Hf and Zr in alternate (001) planes", "note": "In r²SCAN it lies 373% above the host's phonon bands. The light atom with the largest share is H (94%), which is nearest to O at 0.97 Å.", "r²SCAN": 3711.0, "HSE06": 3784.0, "PBEsol": 3586.0, "RPBE": 3661.0}, {"member": "hafnon, HfSiO₄", "note": "In r²SCAN it lies 220% above the host's phonon bands. The light atom with the largest share is H (94%), which is nearest to O at 0.98 Å.", "r²SCAN": 3574.0, "HSE06": 3642.0, "PBEsol": 3337.0, "RPBE": 3464.0}, {"member": "monoclinic HfO₂", "note": "In r²SCAN it lies 304% above the host's phonon bands. The light atom with the largest share is H (94%), which is nearest to O at 0.99 Å.", "r²SCAN": 3314.0, "HSE06": 3428.0, "PBEsol": 2939.0, "RPBE": 3084.0}, {"member": "polar orthorhombic HfO₂", "note": "In r²SCAN it lies 371% above the host's phonon bands. The light atom with the largest share is H (94%), which is nearest to O at 0.97 Å.", "r²SCAN": 3704.0, "HSE06": 3779.0, "PBEsol": 3575.0, "RPBE": 3653.0}], "agreement": {"margin": 10.0, "all methods": {"on_each_member's_sign": {"agree": 4, "disagree": 0}, "on_each_pair's_order": {"agree": 5, "disagree": 0, "too_close_to_tell": 1}}, "HSE06 against r²SCAN": {"on_each_member's_sign": {"agree": 4, "disagree": 0}, "on_each_pair's_order": {"agree": 5, "disagree": 0, "too_close_to_tell": 1}, "mean_difference": 82.5, "mean_absolute_difference_as_percent_of_the_mean_size": 2.3, "mean_absolute_difference_in_changes_between_members_as_percent_of_their_mean_size": 10.6}, "PBEsol against r²SCAN": {"on_each_member's_sign": {"agree": 4, "disagree": 0}, "on_each_pair's_order": {"agree": 5, "disagree": 0, "too_close_to_tell": 1}, "mean_difference": -216.0, "mean_absolute_difference_as_percent_of_the_mean_size": 6.1, "mean_absolute_difference_in_changes_between_members_as_percent_of_their_mean_size": 65.0}, "RPBE against r²SCAN": {"on_each_member's_sign": {"agree": 4, "disagree": 0}, "on_each_pair's_order": {"agree": 5, "disagree": 0, "too_close_to_tell": 1}, "mean_difference": -110.0, "mean_absolute_difference_as_percent_of_the_mean_size": 3.1, "mean_absolute_difference_in_changes_between_members_as_percent_of_their_mean_size": 45.3}}}]}